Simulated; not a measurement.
{"series": "Thermal ALD on NiAl(100) from NiCp(NO)", "what_changes": "the co-reactant", "about": "These values are gathered from the members' own records, and the series may have further members that aren't given here. A pair of members is compared in the methods that have both. The methods disagree on it if two put it in opposite orders, each by more than any stated margin, and it's otherwise too close to tell if one is within that margin. Signs are counted likewise. A percentage is null where the mean size is within the margin. Agreement between methods doesn't show that they're right.", "quantities": [{"quantity": "the width of the film's window of self-limited growth up to 400 °C, in K (25 for each temperature in it)", "methods_and_checks": ["Our own mean-field simulations of thermal ALD on one face of the film, every 25 °C from 50 to 650 °C, with rate constants from plane-wave DFT: rev-vdW-DF2's structures and vibrations, and each functional's single points. Doses are 10 Pa of the precursor for 2 s and 100 Pa of each co-reactant for 10 s. optB88-vdW is close kin to rev-vdW-DF2, and RPBE has no dispersion, which can give a molecule a false barrier to landing. The model has only the film's own surface and buries free carbon only where a quantity says so, so it can miss the decomposition that ends a real window. It assumes that by-products never return, so that an uphill cycle can run, that a dose of Si or B limits itself, and that just one layer of a compound film can react in a cycle, and mixes freely. It also assumes that H and a co-reactant's own species don't crowd the precursor's, though in DFT's layers they do. Many windows rest on that, so a note gives rev-vdW-DF2's value with shared crowding where it differs. Each cycle has its own list of steps, whose choice can change a carbon-bearing precursor's growth hundreds of times, and decide whether there is any. A full layer can jam, since a step's products need their whole size in it, which can give a false lack of growth. Growth can be very sensitive to those sizes: making one residue 7% smaller cut one cycle's a hundredfold, and giving fragments that differ only in H their own sizes, in place of one, moved some onsets by over 200 K, in several functionals alike. Growth counts as the film's where it's near its composition, the precursor doesn't go on depositing with its residues, and no one foreign solid stays favoured, with over one atom a nm² of its foreign elements on the face, through all the doses (in unlimited growth, the precursor's) of the last cycle, or of most of the last ones where they swing. One usually is after some dose, so a real film may be impure. Growth doesn't count as self-limited where a longer dose of the precursor, or of a co-reactant with Al or Zn, was found to raise the deposit steeply, to several layers. All four functionals put every checked deposition from a halide, a carbonyl or RuO4 too far uphill, by about half of its enthalpy's mean size, so a lack of growth, or etching, may be false even where they agree. This model missed our pass mark against published processes (70% of each outcome right, and temperatures within 50 K, better than guessing their median and 75% in order). So did an earlier version, whose cases guided its changes. It ran at its own doses, on flat faces, and is fitted to no case, but wasn't built blind to any. Growth counted, self-limited or not, at any temperature that the paper tried, unless one foreign solid stayed favoured. The figures are rev-vdW-DF2's. Its new cases are too few for a pass. Of 6 processes that grew the metal, it grew it in 3, but all of those are just old cases with one more dose. In 6 that grew an oxide or a nitride, it grew no metal, but nothing else either. For 7 precursors, its temperatures of decomposition were a mean 219 K from the published ones (42% of the absolute temperature; +162 K with its sign), or 120 K (23%; +40 K) if their carbon can become graphite, against 85 K for guessing their median. Many of the published ones are only upper bounds, and one is disputed. On the old cases, which are no test of the changes, it grew the metal in 19 of the 24 that did (RPBE in 4, and rev-vdW-DF2 in 2 if every adsorbate crowds every other), and wrongly in 3 of the 11 that didn't. It was off by 78 K (16%; +58 K) in 18 lowest reported temperatures of growth, against 47 K for guessing, and by 267 K (50%; +255 K) in 8 of decomposition, or 126 K (24%; +37 K) with graphite, against 86 K. Temperatures outside 50 to 650 °C count as those ends, and without graphite 9 of the 15 precursors didn't decompose below 650 °C. Most of the processes that grew the metal burn the ligands of Ru, Rh or Ir, and none confirms the model's growth from a chloride, or of a silicide or an aluminide. The model also missed our pass mark on published processes for Co, Cu, Ni, Pt, W and four nitrides, with no silicide or aluminide among them. They were listed beforehand, but the model was then changed after runs on closely related cycles, and a few weren't calculated. In rev-vdW-DF2 it grew the metal in 13 of 15 that did (7 if every adsorbate crowds every other, and 4 in RPBE), though two of those were only a Cu precursor's own decomposition. The count stayed at 13 until more of nitrogen's steps were added, which made it 14, but that came after these results had been seen, so the gain is no test. It grew the metal in just 2 of 12 more that had been set aside as poorer tests. It grew a conducting nitride in 2 of 10 that did, and only from 450 °C. Of 28 that gave an oxide, another nitride or nothing, it wrongly grew the conductor in 11 (4 with that crowding), and nothing in 14. With O₂ or O₃ as the only co-reactant, all 12 processes of Co, Cu, Ni and W really gave oxides, but it gave the metal in 7. It was off by a mean 122 K (23% of the absolute temperature; +89 K with its sign) in 11 lowest reported temperatures of growth, most of all on the nitrides, against 79 K for guessing their median. In 11 temperatures of decomposition, many only bounds and none on Cu or Ni, it was off by 264 K (51%; +264 K), or 135 K (26%; +84 K) with graphite, against 66 K. Those figures count as 650 °C the 2 that didn't grow below that, and the 7 that didn't decompose (1 with graphite)."], "members": [{"member": "Al(C2H5)3", "note": "Any metal from the precursor by itself grows at this compound face's rates, though it would soon cover the face, so such growth may be false. As the precursor lands, a ligand already lets go of much of its hold on the metal, so its binding includes that, and its first barriers aren't those of the whole molecule. Whether a search finds such a form is partly chance, and can make similar precursors' binding differ by over 2 eV. The precursor's carbon has no sink in the model's main runs, so any that stays shuts the face, and limits the growth by assumption. A lack of deposition by the precursor alone, or a window's upper end, is therefore no sign that it's stable. In the other limit, if its carbon can also become graphite with no barrier, which may be too easy, the precursor alone still stops up to 650 °C in rev-vdW-DF2. Other residues, or fragments that don't reach bare C, can still shut the face, so that is no sign of stability either. Near or below the simulated amounts of O*, DFT's layers rebuild the face or react, so their saturation is unsure, and a real face may go on reacting.", "rev-vdW-DF2": 0.0, "r²SCAN+rVV10": 0.0, "optB88-vdW": 0.0, "RPBE": 0.0}, {"member": "Al(CH3)2Cl and then H2", "note": "Any metal from the precursor by itself grows at this compound face's rates, though it would soon cover the face, so such growth may be false. As the precursor lands, a ligand already lets go of much of its hold on the metal, so its binding includes that, and its first barriers aren't those of the whole molecule. Whether a search finds such a form is partly chance, and can make similar precursors' binding differ by over 2 eV. The precursor's carbon has no sink in the model's main runs, so any that stays shuts the face, and limits the growth by assumption. A lack of deposition by the precursor alone, or a window's upper end, is therefore no sign that it's stable. In the other limit, if its carbon can also become graphite with no barrier, which may be too easy, the precursor alone still stops up to 650 °C in rev-vdW-DF2. Other residues, or fragments that don't reach bare C, can still shut the face, so that is no sign of stability either. Growth counts as self-limited at 625 to 650 °C in optB88-vdW, but may not be saturated, since at up to 100 K less the deposit rises steeply with a longer dose. Near or below the simulated amounts of C* and O*, DFT's layers rebuild the face or react, so their saturation is unsure, and a real face may go on reacting.", "rev-vdW-DF2": 0.0, "r²SCAN+rVV10": 0.0, "optB88-vdW": 0.0, "RPBE": 0.0}, {"member": "Al(CH3)3", "note": "Any metal from the precursor by itself grows at this compound face's rates, though it would soon cover the face, so such growth may be false. As the precursor lands, a ligand already lets go of much of its hold on the metal, so its binding includes that, and its first barriers aren't those of the whole molecule. Whether a search finds such a form is partly chance, and can make similar precursors' binding differ by over 2 eV. The precursor's carbon has no sink in the model's main runs, so any that stays shuts the face, and limits the growth by assumption. A lack of deposition by the precursor alone, or a window's upper end, is therefore no sign that it's stable. In the other limit, if its carbon can also become graphite with no barrier, which may be too easy, the precursor alone still stops up to 650 °C in rev-vdW-DF2. Other residues, or fragments that don't reach bare C, can still shut the face, so that is no sign of stability either. Near or below the simulated amounts of O*, DFT's layers rebuild the face or react, so their saturation is unsure, and a real face may go on reacting.", "rev-vdW-DF2": 0.0, "r²SCAN+rVV10": 0.0, "optB88-vdW": 0.0, "RPBE": 0.0}, {"member": "Al(CH3)3 and then H2", "note": "Any metal from the precursor by itself grows at this compound face's rates, though it would soon cover the face, so such growth may be false. As the precursor lands, a ligand already lets go of much of its hold on the metal, so its binding includes that, and its first barriers aren't those of the whole molecule. Whether a search finds such a form is partly chance, and can make similar precursors' binding differ by over 2 eV. The precursor's carbon has no sink in the model's main runs, so any that stays shuts the face, and limits the growth by assumption. A lack of deposition by the precursor alone, or a window's upper end, is therefore no sign that it's stable. In the other limit, if its carbon can also become graphite with no barrier, which may be too easy, the precursor alone still stops up to 650 °C in rev-vdW-DF2. Other residues, or fragments that don't reach bare C, can still shut the face, so that is no sign of stability either. Near or below the simulated amounts of O*, DFT's layers rebuild the face or react, so their saturation is unsure, and a real face may go on reacting.", "rev-vdW-DF2": 0.0, "r²SCAN+rVV10": 0.0, "optB88-vdW": 0.0, "RPBE": 0.0}, {"member": "Al(CH3CH(CH2)CH3)3", "note": "Any metal from the precursor by itself grows at this compound face's rates, though it would soon cover the face, so such growth may be false. As the precursor lands, a ligand already lets go of much of its hold on the metal, so its binding includes that, and its first barriers aren't those of the whole molecule. Whether a search finds such a form is partly chance, and can make similar precursors' binding differ by over 2 eV. The precursor's carbon has no sink in the model's main runs, so any that stays shuts the face, and limits the growth by assumption. A lack of deposition by the precursor alone, or a window's upper end, is therefore no sign that it's stable. In the other limit, if its carbon can also become graphite with no barrier, which may be too easy, the precursor alone still stops up to 650 °C in rev-vdW-DF2. Other residues, or fragments that don't reach bare C, can still shut the face, so that is no sign of stability either. Near or below the simulated amounts of O*, DFT's layers rebuild the face or react, so their saturation is unsure, and a real face may go on reacting.", "rev-vdW-DF2": 0.0, "r²SCAN+rVV10": 0.0, "optB88-vdW": 0.0, "RPBE": 0.0}, {"member": "Al(N(CH3)2)3 and then H2", "note": "Any metal from the precursor by itself grows at this compound face's rates, though it would soon cover the face, so such growth may be false. As the precursor lands, a ligand already lets go of much of its hold on the metal, so its binding includes that, and its first barriers aren't those of the whole molecule. Whether a search finds such a form is partly chance, and can make similar precursors' binding differ by over 2 eV. The precursor's carbon has no sink in the model's main runs, so any that stays shuts the face, and limits the growth by assumption. A lack of deposition by the precursor alone, or a window's upper end, is therefore no sign that it's stable. In the other limit, if its carbon can also become graphite with no barrier, which may be too easy, the precursor alone still stops up to 650 °C in rev-vdW-DF2. Other residues, or fragments that don't reach bare C, can still shut the face, so that is no sign of stability either. Near or below the simulated amounts of N* and O*, DFT's layers rebuild the face or react, so their saturation is unsure, and a real face may go on reacting.", "rev-vdW-DF2": 0.0, "r²SCAN+rVV10": 0.0, "optB88-vdW": 0.0, "RPBE": 0.0}, {"member": "AlCl3 and then H2", "note": "Any metal from the precursor by itself grows at this compound face's rates, though it would soon cover the face, so such growth may be false. As the precursor lands, a ligand already lets go of much of its hold on the metal, so its binding includes that, and its first barriers aren't those of the whole molecule. Whether a search finds such a form is partly chance, and can make similar precursors' binding differ by over 2 eV. The precursor's carbon has no sink in the model's main runs, so any that stays shuts the face, and limits the growth by assumption. A lack of deposition by the precursor alone, or a window's upper end, is therefore no sign that it's stable. In the other limit, if its carbon can also become graphite with no barrier, which may be too easy, the precursor alone still stops up to 650 °C in rev-vdW-DF2. Other residues, or fragments that don't reach bare C, can still shut the face, so that is no sign of stability either. Near or below the simulated amounts of O*, DFT's layers rebuild the face or react, so their saturation is unsure, and a real face may go on reacting.", "rev-vdW-DF2": 0.0, "r²SCAN+rVV10": 0.0, "optB88-vdW": 0.0, "RPBE": 0.0}, {"member": "AlH(CH3)2", "note": "Any metal from the precursor by itself grows at this compound face's rates, though it would soon cover the face, so such growth may be false. As the precursor lands, a ligand already lets go of much of its hold on the metal, so its binding includes that, and its first barriers aren't those of the whole molecule. Whether a search finds such a form is partly chance, and can make similar precursors' binding differ by over 2 eV. The precursor's carbon has no sink in the model's main runs, so any that stays shuts the face, and limits the growth by assumption. A lack of deposition by the precursor alone, or a window's upper end, is therefore no sign that it's stable. In the other limit, if its carbon can also become graphite with no barrier, which may be too easy, the precursor alone still stops up to 650 °C in rev-vdW-DF2. Other residues, or fragments that don't reach bare C, can still shut the face, so that is no sign of stability either. Near or below the simulated amounts of O*, DFT's layers rebuild the face or react, so their saturation is unsure, and a real face may go on reacting.", "rev-vdW-DF2": 0.0, "r²SCAN+rVV10": 0.0, "optB88-vdW": 0.0, "RPBE": 0.0}, {"member": "AlH3(N(CH3)3)", "note": "Any metal from the precursor by itself grows at this compound face's rates, though it would soon cover the face, so such growth may be false. As the precursor lands, a ligand already lets go of much of its hold on the metal, so its binding includes that, and its first barriers aren't those of the whole molecule. Whether a search finds such a form is partly chance, and can make similar precursors' binding differ by over 2 eV. The precursor's carbon has no sink in the model's main runs, so any that stays shuts the face, and limits the growth by assumption. A lack of deposition by the precursor alone, or a window's upper end, is therefore no sign that it's stable. In the other limit, if its carbon can also become graphite with no barrier, which may be too easy, the precursor alone still stops up to 650 °C in rev-vdW-DF2. Other residues, or fragments that don't reach bare C, can still shut the face, so that is no sign of stability either. Near or below the simulated amounts of N* and O*, DFT's layers rebuild the face or react, so their saturation is unsure, and a real face may go on reacting.", "rev-vdW-DF2": 0.0, "r²SCAN+rVV10": 0.0, "optB88-vdW": 0.0, "RPBE": 0.0}, {"member": "AlI3 and then H2", "note": "Any metal from the precursor by itself grows at this compound face's rates, though it would soon cover the face, so such growth may be false. As the precursor lands, a ligand already lets go of much of its hold on the metal, so its binding includes that, and its first barriers aren't those of the whole molecule. Whether a search finds such a form is partly chance, and can make similar precursors' binding differ by over 2 eV. The precursor's carbon has no sink in the model's main runs, so any that stays shuts the face, and limits the growth by assumption. A lack of deposition by the precursor alone, or a window's upper end, is therefore no sign that it's stable. In the other limit, if its carbon can also become graphite with no barrier, which may be too easy, the precursor alone still stops up to 650 °C in rev-vdW-DF2. Other residues, or fragments that don't reach bare C, can still shut the face, so that is no sign of stability either. Near or below the simulated amounts of O*, DFT's layers rebuild the face or react, so their saturation is unsure, and a real face may go on reacting.", "rev-vdW-DF2": 0.0, "r²SCAN+rVV10": 0.0, "optB88-vdW": 0.0, "RPBE": 0.0}], "agreement": {"margin": 25.0, "all methods but RPBE": {"on_each_member's_sign": {"agree": 0, "disagree": 0, "too_close_to_tell": 10}, "on_each_pair's_order": {"agree": 0, "disagree": 0, "too_close_to_tell": 45}}, "all methods": {"on_each_member's_sign": {"agree": 0, "disagree": 0, "too_close_to_tell": 10}, "on_each_pair's_order": {"agree": 0, "disagree": 0, "too_close_to_tell": 45}}, "r²SCAN+rVV10 against rev-vdW-DF2": {"on_each_member's_sign": {"agree": 0, "disagree": 0, "too_close_to_tell": 10}, "on_each_pair's_order": {"agree": 0, "disagree": 0, "too_close_to_tell": 45}, "mean_difference": 0.0, "mean_absolute_difference_as_percent_of_the_mean_size": null, "mean_absolute_difference_in_changes_between_members_as_percent_of_their_mean_size": null}, "optB88-vdW against rev-vdW-DF2": {"on_each_member's_sign": {"agree": 0, "disagree": 0, "too_close_to_tell": 10}, "on_each_pair's_order": {"agree": 0, "disagree": 0, "too_close_to_tell": 45}, "mean_difference": 0.0, "mean_absolute_difference_as_percent_of_the_mean_size": null, "mean_absolute_difference_in_changes_between_members_as_percent_of_their_mean_size": null}, "RPBE against rev-vdW-DF2": {"on_each_member's_sign": {"agree": 0, "disagree": 0, "too_close_to_tell": 10}, "on_each_pair's_order": {"agree": 0, "disagree": 0, "too_close_to_tell": 45}, "mean_difference": 0.0, "mean_absolute_difference_as_percent_of_the_mean_size": null, "mean_absolute_difference_in_changes_between_members_as_percent_of_their_mean_size": null}}}]}